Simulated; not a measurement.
{"material": "P6₃/mmc CrSb(10-10) on Pnma Na₂S₅(110)", "family": "metals on semiconductors and insulators", "design": {"substrate": "Na2S5", "film": "CrSb", "fit": 1}, "method": "One abrupt interface between two stoichiometric slabs in vacuum, at 0 K, with the film strained to the substrate. Indices are on the axes of each space group's standard setting. Each crystal was relaxed beforehand in r²SCAN+rVV10 in VASP. The learned potential PET-MAD ranked its faces and endings, and with D3 chose the arrangement, and but for magnetic metals and some other magnets set the film's thinning and inner displacements and each slab's far face, which DFT holds as they are. r²SCAN+rVV10 in our DFT code (PAW, 480 eV, dipole correction) relaxed up to 6 Å on each side of the interface, and the same atoms of each slab alone, for up to three pairs of endings. The values are those of the pair with the highest work of separation less the cost of its two cuts, which is the potential's less what the bare slabs gain in DFT. Band edges are those of the unstrained bulk crystals in HSE06, plus any spin–orbit shift from r²SCAN in VASP, lined up by the atoms' potentials in each slab's middle, and followed to the interface along any field there.", "check_against_measurements": {"summary": "The barriers were compared with published measurements on 249 pairs, whatever face was measured and with a pair's two barriers related by its measured gap, and were 0.45 eV off for electrons and 0.53 for holes (root mean square), with the largest misses on wide gaps. Their differences between two substrates under one metal beat predicting none, though for electrons only narrowly without the gaps of over 5 eV, but those between two metals on one substrate didn't: they were 0.44 eV off against 0.38, though 70% of those measured at 0.2 eV or more had the right sign. The works were compared with those of 62 pairs, mostly from liquid drops on ceramics or glass and then raised by 28% (the median by which the solid metals' calculated surface energies exceed their liquids' measured surface tensions), and were 0.76 J/m² too high on average, most of all on nitrides, SiC and diamond, and their differences were worse than predicting none (1.04 against 0.54 J/m²). The dipole is unchecked. Where two metals' barriers were calculated to differ by 0.65 eV or more, the measured difference was typically a third of that, so a ranking of metals is the calculation's, and may not hold in real contacts. The 25 electron barriers that were calculated at 0.6 eV or less, with 1.5 eV or more for holes, were 0.5 eV too low on average. About a fifth of the library was added after this comparison: most of its magnets, ordered alloys and semimetals, every crystal of over 24 atoms, and those with Pr, Nd or a noble gas. Eleven electron barriers with those metals, seven of them Cr's, were then 0.77 eV off, or 0.43 without Cr on BN, which was 2.2 eV too low. Three more were stopped unfinished.", "properties": {"electron barrier": {"bar": "missed, with an error in a change of substrate of 0.63 eV, against a bar of 0.40 and 1.31 for predicting no change", "least_change_taken_as_resolved": "0.65 eV"}, "hole barrier": {"bar": "missed, with an error in a change of substrate of 0.80 eV, against a bar of 0.40 and 1.71 for predicting no change", "least_change_taken_as_resolved": "0.8 eV"}}, "failed": {"a barrier's change between two metals on one substrate": "an error of 0.44 eV, against a bar of 0.40 and 0.38 for predicting no change", "work of separation": "an error in a change of 1.04 J/m², against a bar of 0.45 and 0.54 for predicting no change"}}, "known_limit": "Against measurements of liquid metals on crystals with a gap, this method's works of separation did worse than predicting no change. They are those of ideal, clean faces, and can be many times the measured ones, above all on diamond, SiC and nitrides.", "warnings": ["r²SCAN often makes a magnetic metal's moments too large, as it may CrSb's.", "Only those faces of Na₂S₅ that have small cells were tried, so it may have one of lower energy.", "Nothing tests how far the two crystals would react in time, or whether this interface could be grown. Other faces, endings or oxygen contents can give very different values."], "caution": "Some of these results are doubtful; see the notes after them.", "substrate": {"formula": "Na2S5", "space_group": "Pnma", "lattice_lengths_A": [7.573, 14.385, 5.74], "face": "(110)", "cells_in_the_ending": 1, "outer_planes_before_relaxing": "NaS, S at 0.9 Å, S₃ at 1.5 Å, Na₂ at 2.2 Å (the cut goes through a plane of NaS₂, and leaves it partly filled, with NaS)", "on_the_relaxed_bare_face": "each element's outermost atom lies at a depth of 0.0 Å for S and 0.3 Å for Na", "hse06_gap_eV": 2.78, "r2scan_rvv10_gap_without_spin_orbit_coupling_eV": 1.96, "spin_orbit_coupling_included": false, "bare_ionisation_energy_eV": 5.09, "bare_electron_affinity_eV": 2.31}, "film": {"formula": "CrSb", "space_group": "P6_3/mmc", "lattice_lengths_A": [4.161, 4.161, 5.501], "face": "(10-10)", "cells_in_the_ending": 1, "outer_planes_before_relaxing": "Sb, Cr₂ at 1.2 Å, Sb at 2.4 Å", "on_the_relaxed_bare_face": "each element's outermost atom lies at a depth of 0.0 Å for Sb and 1.2 Å for Cr", "space_group_note": "The group is that without the spins. The cell was relaxed in a magnetic order of lower symmetry.", "note": "The lattice lengths are the unstrained crystal's, and the bare levels the strained film's.", "bare_work_function_eV": 5.02}, "fit": "4 cells of CrSb(10-10) on 1 of Na₂S₅(110), with [0001] along [001], in 93.3 Å² and 148 atoms; the film is strained by +4.3% and −2.3% in the plane and −1.1% along its normal", "values": {"electron_barrier_eV": 1.43, "hole_barrier_eV": 1.35, "work_of_separation_J_per_m2": 1.42, "shortest_distance_across_A": 2.28, "interface_dipole_eV": 1.29}, "standard_errors": {}, "definitions": {"electron_barrier_eV": "The substrate's conduction edge less the Fermi level.", "hole_barrier_eV": "The Fermi level less the substrate's valence edge.", "work_of_separation_J_per_m2": "The energy to part the interface into two relaxed slabs, with the film still strained.", "shortest_distance_across_A": "The shortest distance between an atom of the substrate and one of the film.", "interface_dipole_eV": "How far joining raises the film's levels against the substrate's, from where a common vacuum level puts them."}, "search": ["the learned potential PET-MAD, with D3's dispersion, relaxed 32 placings, and has a work of separation of 1.82 J/m² for this one", "Na₂S₅ ends, before relaxing and in one cell of its face, in NaS, S at 0.9 Å, S₃ at 1.5 Å, Na₂ at 2.2 Å (the cut goes through a plane of NaS₂, and leaves it partly filled, with NaS)", "CrSb ends, before relaxing and in one cell of its face, in Sb, Cr₂ at 1.2 Å, Sb at 2.4 Å", "the potential has no spin, and was given V in place of Cr", "in the search, magnetic CrSb kept its bulk's structure throughout"], "other_endings": [], "bonding": "shortest distance across 2.28 Å (Cr–S, the film's atom first); contacts within 1.17 times their covalent radii and 0.7 Å of both atoms' shortest: Cr–S 6.4 per nm² at 2.28–2.30 Å, Sb–S 2.1 per nm² at 2.53–2.54 Å, Sb–Na 1.1 per nm² at 3.08 Å", "magnetism": ["bulk CrSb is antiferromagnetic, with 3.4 µB on Cr, which came lowest from 6 collinear starts in VASP's r²SCAN before it was relaxed, by 107 meV for each magnetic atom; longer and non-collinear orders weren't tried, and the real crystal's may differ", "in our DFT code's spheres, which differ from VASP's, its magnetic atoms nearest the interface have 2.7 to 3.5 µB on Cr, against 3.4 µB on Cr at the bare face; inside the slab they have 3.2 µB on Cr", "CrSb's cells are counted as magnetic ones, and its slab's moments needn't cancel", "with spins started as in the bulk, the joined cell has 0.2 µB, and its parts 0.0"], "moments_of_the_structures_atoms_bohr_magnetons": [-0.0, -0.0, -0.0, 0.0, -0.0, -0.0, -0.0, -0.0, -0.0, -0.0, 0.0, 0.0, -0.0, -0.0, -0.0, 0.0, -0.0, -0.0, 0.0, -0.0, 0.0, -0.0, 0.0, -0.0, 0.0, -0.0, 0.0, 0.0, 0.0, 0.0, -0.0, -0.0, -0.0, -0.0, 0.0, -0.0, -0.0, 0.0, -0.0, -0.0, -0.0, -0.0, 0.0, -0.0, -0.0, -0.0, 0.0, -0.0, 0.0, 0.0, -0.0, -0.0, 0.0, 0.0, 0.0, 0.0, 0.0, 0.0, -0.0, 0.0, -0.0, -0.0, 0.0, 0.0, -0.0, -0.0, -0.0, 0.0, 0.0, -0.0, 0.0, 0.0, -0.0, 0.0, 0.0, 0.0, 0.0, 0.0, -0.0, -0.0, -0.0, 0.0, -0.0, 0.0, 0.0, 3.44, -3.44, -0.0, 0.0, 3.23, -3.23, -0.0, -0.0, 3.2, -3.21, -0.0, -0.0, 2.72, -2.67, 0.0, 0.0, 3.44, -3.44, 0.0, -0.0, 3.23, -3.22, 0.0, -0.0, 3.21, -3.21, 0.0, 0.0, 2.68, -2.68, 0.0, 0.0, 3.45, -3.45, 0.0, -0.0, 3.23, -3.23, 0.0, 0.0, 3.23, -3.23, 0.01, -0.0, 2.69, -2.7, 0.01, 0.0, 3.44, -3.44, -0.0, 0.0, 3.22, -3.22, -0.0, -0.0, 3.2, -3.19, -0.0, -0.0, 3.5, -3.48, 0.0], "structure": {"cell_A": [[5.74, 0.0, 0.0], [0.0, 16.257, 0.0], [0.0, 0.0, 50.4]], "symbols": "S Na S S S S Na Na S S S S S Na Na S S S S S Na Na S S S S S Na Na S S S S S Na Na S S S S S Na Na S S S S S Na Na S S S S S Na Na S S S S S Na Na S S S S S Na Na S S S S S Na Na S S S S Na S Sb Cr Cr Sb Sb Cr Cr Sb Sb Cr Cr Sb Sb Cr Cr Sb Sb Cr Cr Sb Sb Cr Cr Sb Sb Cr Cr Sb Sb Cr Cr Sb Sb Cr Cr Sb Sb Cr Cr Sb Sb Cr Cr Sb Sb Cr Cr Sb Sb Cr Cr Sb Sb Cr Cr Sb Sb Cr Cr Sb Sb Cr Cr Sb", "substrate_atoms": 84, "positions_from_the_learned_potential_A": [[4.97, 3.69, 7.61], [1.48, 5.38, 7.94], [0.86, 2.81, 8.52], [4.07, 5.0, 8.96], [4.86, 10.51, 9.07], [5.03, 6.87, 8.97], [2.9, 8.74, 9.97], [0.05, 0.57, 9.97], [0.68, 10.55, 10.38], [0.86, 6.74, 10.32], [1.56, 12.45, 10.38], [3.55, 2.2, 10.95], [4.77, 14.57, 11.08], [1.22, 3.99, 11.13], [4.08, 11.83, 11.65], [1.98, 1.23, 11.85], [0.67, 13.62, 11.86], [4.47, 3.37, 12.41], [3.87, 9.1, 12.5], [3.52, 5.22, 12.5], [0.02, 7.06, 13.11], [2.88, 15.13, 13.14], [2.23, 8.9, 13.73], [1.92, 5.04, 13.79], [1.3, 10.74, 13.83], [5.1, 0.48, 14.28], [3.82, 12.84, 14.42], [1.69, 2.29, 14.44], [4.56, 10.05, 15.14], [0.95, 15.77, 15.16], [2.23, 11.87, 15.3], [4.16, 1.61, 15.74], [4.79, 7.31, 15.78], [5.1, 3.45, 15.85], [2.87, 5.29, 16.46], [0.0, 13.42, 16.46], [0.64, 7.13, 17.08], [0.95, 3.28, 17.14], [1.57, 8.98, 17.18], [3.51, 14.97, 17.63], [4.79, 11.08, 17.77], [1.18, 0.53, 17.79], [4.05, 8.29, 18.49], [1.92, 14.0, 18.51], [0.64, 10.11, 18.65], [4.44, 16.1, 19.09], [3.82, 5.54, 19.14], [3.51, 1.69, 19.2], [0.0, 3.53, 19.81], [2.87, 11.66, 19.81], [2.23, 5.37, 20.43], [1.92, 1.51, 20.49], [1.3, 7.21, 20.53], [5.1, 13.21, 20.98], [3.82, 9.31, 21.12], [1.69, 15.02, 21.14], [4.56, 6.53, 21.84], [0.95, 12.24, 21.86], [2.23, 8.34, 22.0], [4.16, 14.34, 22.45], [4.79, 3.78, 22.49], [5.2, 16.13, 22.72], [2.92, 1.7, 23.22], [5.71, 9.89, 23.13], [0.72, 3.67, 23.69], [0.9, 15.93, 24.2], [1.47, 5.59, 23.81], [3.46, 11.4, 24.52], [4.67, 7.6, 24.59], [1.17, 13.12, 24.65], [3.95, 4.91, 24.74], [1.85, 10.36, 25.24], [0.58, 6.65, 25.39], [4.42, 12.27, 26.17], [4.22, 2.26, 25.77], [3.14, 13.65, 26.96], [5.0, 15.99, 26.61], [3.78, 9.16, 26.71], [2.46, 2.68, 26.73], [5.73, 15.09, 29.18], [2.6, 4.69, 27.2], [5.72, 6.8, 29.15], [5.54, 4.56, 27.32], [5.73, 2.62, 29.18], [5.72, 14.98, 42.79], [4.29, 0.76, 41.6], [1.42, 0.76, 41.6], [2.85, 2.79, 40.41], [5.72, 0.76, 39.22], [4.29, 2.79, 38.04], [1.42, 2.79, 38.04], [2.85, 0.76, 36.85], [5.72, 14.98, 35.66], [4.29, 0.76, 34.47], [1.42, 0.76, 34.47], [2.85, 2.79, 33.28], [5.72, 0.76, 32.1], [4.29, 14.98, 30.91], [1.42, 14.98, 30.91], [2.85, 0.76, 29.72], [5.72, 2.79, 42.79], [4.29, 4.82, 41.6], [1.42, 4.82, 41.6], [2.85, 6.86, 40.41], [5.72, 4.82, 39.22], [4.29, 6.86, 38.04], [1.42, 6.86, 38.04], [2.85, 4.82, 36.85], [5.72, 2.79, 35.66], [4.29, 4.82, 34.47], [1.42, 4.82, 34.47], [2.85, 6.86, 33.28], [5.72, 4.82, 32.1], [4.29, 2.79, 30.91], [1.42, 2.79, 30.91], [2.85, 4.82, 29.72], [5.72, 6.86, 42.79], [4.29, 8.89, 41.6], [1.42, 8.89, 41.6], [2.85, 10.92, 40.41], [5.72, 8.89, 39.22], [4.29, 10.92, 38.04], [1.42, 10.92, 38.04], [2.85, 8.89, 36.85], [5.72, 6.86, 35.66], [4.29, 8.89, 34.47], [1.42, 8.89, 34.47], [2.85, 10.92, 33.28], [5.72, 8.89, 32.1], [4.29, 6.86, 30.91], [1.42, 6.86, 30.91], [2.85, 8.89, 29.72], [5.72, 10.92, 42.79], [4.29, 12.95, 41.6], [1.42, 12.95, 41.6], [2.85, 14.98, 40.41], [5.72, 12.95, 39.22], [4.29, 14.98, 38.04], [1.42, 14.98, 38.04], [2.85, 12.95, 36.85], [5.72, 10.92, 35.66], [4.29, 12.95, 34.47], [1.42, 12.95, 34.47], [2.85, 14.98, 33.28], [5.72, 12.95, 32.1], [4.29, 10.92, 30.91], [1.42, 10.92, 30.91], [2.85, 12.95, 29.72]], "relaxed_positions_A": [[4.97, 3.69, 7.61], [1.48, 5.38, 7.94], [0.86, 2.81, 8.52], [4.07, 5.0, 8.96], [4.86, 10.51, 9.07], [5.03, 6.87, 8.97], [2.9, 8.74, 9.97], [0.05, 0.57, 9.97], [0.68, 10.55, 10.38], [0.86, 6.74, 10.32], [1.56, 12.45, 10.38], [3.55, 2.2, 10.95], [4.77, 14.57, 11.08], [1.22, 3.99, 11.13], [4.08, 11.83, 11.65], [1.98, 1.23, 11.85], [0.67, 13.62, 11.86], [4.47, 3.37, 12.41], [3.87, 9.1, 12.5], [3.52, 5.22, 12.5], [0.02, 7.06, 13.11], [2.88, 15.13, 13.14], [2.23, 8.9, 13.73], [1.92, 5.04, 13.79], [1.3, 10.74, 13.83], [5.1, 0.48, 14.28], [3.82, 12.84, 14.42], [1.69, 2.29, 14.44], [4.56, 10.05, 15.14], [0.95, 15.77, 15.16], [2.23, 11.87, 15.3], [4.16, 1.61, 15.74], [4.79, 7.31, 15.78], [5.1, 3.45, 15.85], [2.87, 5.29, 16.46], [0.0, 13.42, 16.46], [0.64, 7.13, 17.08], [0.95, 3.28, 17.14], [1.57, 8.98, 17.18], [3.51, 14.97, 17.63], [4.79, 11.08, 17.77], [1.18, 0.53, 17.79], [4.05, 8.29, 18.49], [1.92, 14.0, 18.51], [0.64, 10.11, 18.65], [4.44, 16.1, 19.09], [3.82, 5.54, 19.14], [3.51, 1.69, 19.2], [0.0, 3.53, 19.81], [2.87, 11.66, 19.81], [2.23, 5.37, 20.43], [1.92, 1.51, 20.49], [1.3, 7.21, 20.53], [5.1, 13.21, 20.98], [3.82, 9.31, 21.12], [1.69, 15.02, 21.14], [4.56, 6.53, 21.84], [0.95, 12.24, 21.86], [2.23, 8.34, 22.0], [4.16, 14.34, 22.45], [4.79, 3.78, 22.49], [5.22, 16.12, 22.7], [2.93, 1.66, 23.21], [5.68, 9.9, 23.17], [0.72, 3.64, 23.69], [0.96, 15.89, 24.13], [1.5, 5.54, 23.82], [3.42, 11.42, 24.6], [4.71, 7.56, 24.59], [1.06, 13.06, 24.76], [3.94, 4.88, 24.84], [1.91, 10.16, 25.17], [0.59, 6.54, 25.4], [4.34, 12.13, 26.35], [4.15, 2.22, 25.69], [2.87, 13.32, 27.23], [5.63, 16.6, 27.06], [3.93, 9.04, 26.82], [2.43, 2.63, 26.72], [5.74, 14.63, 29.0], [2.62, 4.58, 27.4], [5.66, 6.64, 28.97], [5.57, 4.39, 27.4], [5.73, 2.31, 29.06], [5.7, 14.68, 42.73], [4.27, 0.45, 41.54], [1.4, 0.45, 41.54], [2.83, 2.48, 40.35], [5.7, 0.45, 39.16], [4.27, 2.48, 37.98], [1.4, 2.48, 37.98], [2.83, 0.45, 36.79], [5.7, 14.68, 35.6], [4.27, 0.44, 34.42], [1.41, 0.44, 34.42], [2.84, 2.47, 33.2], [5.72, 0.4, 32.08], [4.31, 14.68, 30.79], [1.42, 14.67, 30.78], [2.86, 0.43, 29.54], [5.7, 2.48, 42.73], [4.27, 4.52, 41.54], [1.4, 4.52, 41.54], [2.83, 6.55, 40.35], [5.7, 4.52, 39.16], [4.27, 6.55, 37.98], [1.4, 6.55, 37.98], [2.83, 4.52, 36.79], [5.7, 2.48, 35.6], [4.26, 4.52, 34.42], [1.41, 4.51, 34.41], [2.82, 6.55, 33.17], [5.7, 4.5, 32.06], [4.3, 2.41, 30.84], [1.39, 2.41, 30.86], [2.83, 4.48, 29.92], [5.7, 6.55, 42.73], [4.27, 8.58, 41.54], [1.4, 8.58, 41.54], [2.83, 10.61, 40.35], [5.7, 8.58, 39.16], [4.27, 10.61, 37.98], [1.4, 10.61, 37.98], [2.83, 8.58, 36.79], [5.7, 6.55, 35.6], [4.26, 8.58, 34.41], [1.4, 8.58, 34.41], [2.83, 10.62, 33.23], [5.69, 8.6, 32.03], [4.28, 6.58, 30.8], [1.34, 6.57, 30.78], [2.8, 8.58, 29.65], [5.7, 10.61, 42.73], [4.27, 12.64, 41.54], [1.4, 12.64, 41.54], [2.83, 14.68, 40.35], [5.7, 12.64, 39.16], [4.27, 14.68, 37.98], [1.4, 14.68, 37.98], [2.83, 12.64, 36.79], [5.7, 10.61, 35.6], [4.27, 12.65, 34.41], [1.4, 12.65, 34.41], [2.85, 14.68, 33.16], [5.71, 12.64, 32.04], [4.27, 10.61, 30.83], [1.39, 10.61, 30.83], [2.85, 12.66, 29.69]], "largest_force_eV_per_A": 0.072}, "notes_on_the_results": {"warnings": ["Na₂S₅'s bare levels, and so the dipole, are those of its partly filled plane, and may be far from a real surface's. So may the line-up, where the crystals hardly bond.", "The joined cell has rearranged, moving an atom of S in Na₂S₅ by 3.4 Å, and another search could end elsewhere.", "The crystals have begun to react or mix, and the values include that. These atoms have lost at least half of their shortest bonds to their own crystal, and are bonded to the other: 2 S of Na₂S₅ (from S to Sb) and 3 S of Na₂S₅ (from S to Cr)."]}, "run_times": ["structure search with the learned potential PET-MAD and D3 (148 atoms): 512 s on 16 vCPUs (AMD EPYC).", "r²SCAN+rVV10 potentials and edges of a bulk crystal in our DFT code (28 atoms): 12 s on 16 vCPUs (AMD EPYC).", "HSE06 band edges of a bulk crystal in our DFT code (28 atoms): 9 s on 60 vCPUs (AMD EPYC).", "r²SCAN+rVV10 relaxation of a slab in our DFT code, 4 runs (64 to 148 atoms): 73 to 3,807 s each on 16 vCPUs (AMD EPYC, Intel Xeon).", "r²SCAN+rVV10 single point of a slab in our DFT code (148 atoms): 413 s on 60 vCPUs (Intel Xeon).", "r²SCAN+rVV10 single point of a slab in our DFT code, 2 runs (64 to 84 atoms): 80 to 87 s each on 16 vCPUs (Intel Xeon)."]}